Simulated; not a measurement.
{"series": "Guests at the Σ5 (001) twist boundary of Mo (bcc)", "what_changes": "the guest", "about": "These values are gathered from the members' own records, and the series may have further members that aren't given here. A pair of members is compared in the methods that have both. The methods disagree on it if two put it in opposite orders, each by more than any stated margin, and it's otherwise too close to tell if one is within that margin. Signs are counted likewise. A percentage is null where the mean size is within the margin. Agreement between methods doesn't show that they're right.", "quantities": [{"quantity": "segregation energy, in eV: the guest's lowest form at the boundary less its lowest in the bulk, so negative where it's bound", "methods_and_checks": [{"for": ["H", "B", "C", "N", "O", "F", "Mg", "Al", "Si", "P", "S", "Cl", "Ar", "Ca", "Sc", "Ti", "Ni", "Cu", "Zn", "Ga", "Ge", "Y", "Zr", "Nb", "Ru", "Pd", "Ag", "In", "Sn", "Sb", "Hf", "Ta", "W", "Re", "Au", "Bi"], "about": "r²SCAN relaxations, from a learned potential's search, with the other methods as single points on those structures, scaled to their own lattices. They're at 0 K, with one guest in a small periodic cell. In our tests on 14 cases in metals, twice the area moved the lowest segregation energy by 0.04 eV on average (6% of the mean size, and at most 0.20 eV), and the change in the work of separation by 0.05 eV on average (5% of the mean size, and at most 0.39 eV). Harder searches on other potentials found a form over 0.05 eV lower, in the bulk or at the boundary, in none of 40 random cases, and on the faces in 1 of 40. This sort missed its lab check, of segregation energies in metals. Differences between guests' enthalpies in one metal were off by 0.43 eV, or 139% of their measured size. The median of three of our higher-energy boundaries stood for a polycrystal. Ours is the lowest site's energy at 0 K, while a measurement is made hot, and averages over many sites."}, {"for": ["Cr", "Mn"], "about": "r²SCAN relaxations, from a learned potential's search, with the other methods as single points on those structures, scaled to their own lattices. They're at 0 K, with one guest in a small periodic cell. In our tests on 14 cases in metals, twice the area moved the lowest segregation energy by 0.04 eV on average (6% of the mean size, and at most 0.20 eV), and the change in the work of separation by 0.05 eV on average (5% of the mean size, and at most 0.39 eV). Harder searches on other potentials found a form over 0.05 eV lower, in the bulk or at the boundary, in none of 40 random cases, and on the faces in 1 of 40. This sort missed its lab check, of segregation energies in metals. Differences between guests' enthalpies in one metal were off by 0.43 eV, or 139% of their measured size. The median of three of our higher-energy boundaries stood for a polycrystal. Ours is the lowest site's energy at 0 K, while a measurement is made hot, and averages over many sites."}], "members": [{"member": "H", "r²SCAN": -0.91, "PBEsol": -0.97, "RPBE": -0.87}, {"member": "B", "r²SCAN": -3.45, "PBEsol": -3.36, "RPBE": -3.17}, {"member": "C", "r²SCAN": -2.97, "PBEsol": -2.89, "RPBE": -2.69}, {"member": "N", "r²SCAN": -2.7, "PBEsol": -2.6, "RPBE": -2.43}, {"member": "O", "r²SCAN": -2.71, "PBEsol": -2.57, "RPBE": -2.39}, {"member": "F", "r²SCAN": -2.46, "PBEsol": -2.27, "RPBE": -2.15}, {"member": "Mg", "r²SCAN": -0.34, "PBEsol": -0.26, "RPBE": -0.31}, {"member": "Al", "r²SCAN": -0.29, "PBEsol": -0.21, "RPBE": -0.24}, {"member": "Si", "r²SCAN": -0.97, "PBEsol": -0.8, "RPBE": -0.87}, {"member": "P", "r²SCAN": -1.78, "PBEsol": -1.51, "RPBE": -1.58}, {"member": "S", "r²SCAN": -2.68, "PBEsol": -2.34, "RPBE": -2.39}, {"member": "Cl", "r²SCAN": -2.18, "PBEsol": -1.89, "RPBE": -1.79}, {"member": "Ar", "r²SCAN": -1.91, "PBEsol": -1.51, "RPBE": -1.62}, {"member": "Ca", "r²SCAN": -1.15, "PBEsol": -0.94, "RPBE": -1.03}, {"member": "Sc", "r²SCAN": -0.45, "PBEsol": -0.33, "RPBE": -0.4}, {"member": "Ti", "r²SCAN": 0.11, "PBEsol": 0.18, "RPBE": 0.12}, {"member": "Cr", "r²SCAN": -0.43, "PBEsol": -0.4, "RPBE": -0.37}, {"member": "Mn", "r²SCAN": -0.45, "PBEsol": -0.74, "RPBE": -0.57}, {"member": "Ni", "r²SCAN": -1.27, "PBEsol": -1.19, "RPBE": -1.1}, {"member": "Cu", "r²SCAN": -0.89, "PBEsol": -0.8, "RPBE": -0.74}, {"member": "Zn", "r²SCAN": -0.56, "PBEsol": -0.48, "RPBE": -0.45}, {"member": "Ga", "r²SCAN": -0.61, "PBEsol": -0.51, "RPBE": -0.51}, {"member": "Ge", "r²SCAN": -0.94, "PBEsol": -0.8, "RPBE": -0.82}, {"member": "Y", "r²SCAN": -1.25, "PBEsol": -1.08, "RPBE": -1.13}, {"member": "Zr", "r²SCAN": -0.63, "PBEsol": -0.53, "RPBE": -0.55}, {"member": "Nb", "r²SCAN": -0.16, "PBEsol": -0.11, "RPBE": -0.12}, {"member": "Ru", "r²SCAN": -1.13, "PBEsol": -1.09, "RPBE": -1.06}, {"member": "Pd", "r²SCAN": -1.28, "PBEsol": -1.17, "RPBE": -1.15}, {"member": "Ag", "r²SCAN": -0.98, "PBEsol": -0.87, "RPBE": -0.87}, {"member": "In", "PBEsol": -0.69, "RPBE": -0.73}, {"member": "Sn", "r²SCAN": -0.72, "PBEsol": -0.69, "RPBE": -0.72}, {"member": "Sb", "r²SCAN": -0.82, "PBEsol": -0.74, "RPBE": -0.78}, {"member": "Hf", "r²SCAN": -0.47, "PBEsol": -0.39, "RPBE": -0.44}, {"member": "Ta", "r²SCAN": -0.06, "PBEsol": -0.04, "RPBE": -0.05}, {"member": "W", "r²SCAN": 0.03, "PBEsol": 0.03, "RPBE": 0.03}, {"member": "Re", "r²SCAN": -0.41, "PBEsol": -0.44, "RPBE": -0.43}, {"member": "Au", "r²SCAN": -1.24, "PBEsol": -1.13, "RPBE": -1.12}, {"member": "Bi", "r²SCAN": -1.29, "PBEsol": -1.24, "RPBE": -1.26}]}, {"quantity": "change in the ideal work of separation, in eV for each guest, when the boundary is parted into two free faces, with the guest in its lowest form on or just under either face", "methods_and_checks": [{"for": ["H", "B", "C", "N", "O", "F", "Mg", "Al", "Si", "P", "S", "Cl", "Ar", "Ca", "Sc", "Ti", "Ni", "Cu", "Zn", "Ga", "Ge", "Y", "Zr", "Nb", "Ru", "Pd", "Ag", "In", "Sn", "Sb", "Hf", "Ta", "W", "Re", "Au", "Bi"], "about": "r²SCAN relaxations, from a learned potential's search, with the other methods as single points on those structures, scaled to their own lattices. They're at 0 K, with one guest in a small periodic cell. In our tests on 14 cases in metals, twice the area moved the lowest segregation energy by 0.04 eV on average (6% of the mean size, and at most 0.20 eV), and the change in the work of separation by 0.05 eV on average (5% of the mean size, and at most 0.39 eV). Harder searches on other potentials found a form over 0.05 eV lower, in the bulk or at the boundary, in none of 40 random cases, and on the faces in 1 of 40. This sort passed its lab check, of the sign of a guest's effect on cohesion in metals. Most of those measurements are loose, and the size of the change is unchecked."}, {"for": ["Cr", "Mn"], "about": "r²SCAN relaxations, from a learned potential's search, with the other methods as single points on those structures, scaled to their own lattices. They're at 0 K, with one guest in a small periodic cell. In our tests on 14 cases in metals, twice the area moved the lowest segregation energy by 0.04 eV on average (6% of the mean size, and at most 0.20 eV), and the change in the work of separation by 0.05 eV on average (5% of the mean size, and at most 0.39 eV). Harder searches on other potentials found a form over 0.05 eV lower, in the bulk or at the boundary, in none of 40 random cases, and on the faces in 1 of 40. This sort passed its lab check, of the sign of a guest's effect on cohesion in metals. Most of those measurements are loose, and the size of the change is unchecked."}], "members": [{"member": "H", "note": "The host's moves on the faces count from a stored cell, which moves by up to 0.5 Å with no guest.", "r²SCAN": -0.51, "PBEsol": -0.34, "RPBE": -0.49}, {"member": "B", "note": "The host's moves on the faces count from a stored cell, which moves by up to 0.5 Å with no guest.", "r²SCAN": 0.35, "PBEsol": 0.36, "RPBE": 0.41}, {"member": "C", "note": "The host's moves on the faces count from a stored cell, which moves by up to 0.5 Å with no guest.", "r²SCAN": 0.21, "PBEsol": 0.07, "RPBE": 0.06}, {"member": "N", "note": "The host's moves on the faces count from a stored cell, which moves by up to 0.5 Å with no guest.", "r²SCAN": -0.29, "PBEsol": -0.48, "RPBE": -0.5}, {"member": "O", "note": "The host's moves on the faces count from a stored cell, which moves by up to 0.5 Å with no guest.", "r²SCAN": -1.19, "PBEsol": -1.22, "RPBE": -1.4}, {"member": "F", "note": "The host's moves on the faces count from a stored cell, which moves by up to 0.5 Å with no guest.", "r²SCAN": -3.18, "PBEsol": -3.3, "RPBE": -3.4}, {"member": "Mg", "note": "The host's moves on the faces count from a stored cell, which moves by up to 0.5 Å with no guest.", "r²SCAN": -1.81, "PBEsol": -1.98, "RPBE": -1.7}, {"member": "Al", "note": "The host's moves on the faces count from a stored cell, which moves by up to 0.5 Å with no guest.", "r²SCAN": -0.81, "PBEsol": -0.99, "RPBE": -0.81}, {"member": "Si", "note": "The host's moves on the faces count from a stored cell, which moves by up to 0.5 Å with no guest.", "r²SCAN": -0.9, "PBEsol": -0.94, "RPBE": -0.83}, {"member": "P", "note": "The host's moves on the faces count from a stored cell, which moves by up to 0.5 Å with no guest.", "r²SCAN": -2.03, "PBEsol": -1.96, "RPBE": -1.93}, {"member": "S", "note": "The host's moves on the faces count from a stored cell, which moves by up to 0.5 Å with no guest.", "r²SCAN": -2.33, "PBEsol": -2.19, "RPBE": -2.29}, {"member": "Cl", "note": "The host's moves on the faces count from a stored cell, which moves by up to 0.5 Å with no guest.", "r²SCAN": -4.38, "PBEsol": -3.95, "RPBE": -4.44}, {"member": "Ar", "note": "The host's moves on the faces count from a stored cell, which moves by up to 0.5 Å with no guest.", "r²SCAN": -6.89, "PBEsol": -6.65, "RPBE": -6.95}, {"member": "Ca", "note": "The host's moves on the faces count from a stored cell, which moves by up to 0.5 Å with no guest.", "r²SCAN": -3.48, "PBEsol": -3.6, "RPBE": -3.36}, {"member": "Sc", "note": "The host's moves on the faces count from a stored cell, which moves by up to 0.5 Å with no guest.", "r²SCAN": -1.2, "PBEsol": -1.29, "RPBE": -1.11}, {"member": "Ti", "note": "The host's moves on the faces count from a stored cell, which moves by up to 0.5 Å with no guest.", "r²SCAN": -0.28, "PBEsol": -0.33, "RPBE": -0.26}, {"member": "Cr", "note": "The host's moves on the faces count from a stored cell, which moves by up to 0.5 Å with no guest.", "r²SCAN": 0.19}, {"member": "Mn", "note": "The host's moves on the faces count from a stored cell, which moves by up to 0.5 Å with no guest.", "r²SCAN": -0.73, "PBEsol": -0.01, "RPBE": -0.33}, {"member": "Ni", "note": "The host's moves on the faces count from a stored cell, which moves by up to 0.5 Å with no guest.", "r²SCAN": -0.34, "PBEsol": -0.45, "RPBE": -0.47}, {"member": "Cu", "note": "The host's moves on the faces count from a stored cell, which moves by up to 0.5 Å with no guest.", "r²SCAN": -0.77, "PBEsol": -0.9, "RPBE": -0.91}, {"member": "Zn", "note": "The host's moves on the faces count from a stored cell, which moves by up to 0.5 Å with no guest.", "r²SCAN": -1.13, "PBEsol": -1.27, "RPBE": -1.25}, {"member": "Ga", "note": "The host's moves on the faces count from a stored cell, which moves by up to 0.5 Å with no guest.", "r²SCAN": -1.04, "PBEsol": -1.1, "RPBE": -1.05}, {"member": "Ge", "note": "The host's moves on the faces count from a stored cell, which moves by up to 0.5 Å with no guest.", "r²SCAN": -1.54, "PBEsol": -1.56, "RPBE": -1.47}, {"member": "Y", "note": "The host's moves on the faces count from a stored cell, which moves by up to 0.5 Å with no guest.", "r²SCAN": -2.37, "PBEsol": -2.38, "RPBE": -2.18}, {"member": "Zr", "note": "The host's moves on the faces count from a stored cell, which moves by up to 0.5 Å with no guest.", "r²SCAN": -0.58, "PBEsol": -0.67, "RPBE": -0.52}, {"member": "Nb", "note": "The host's moves on the faces count from a stored cell, which moves by up to 0.5 Å with no guest.", "r²SCAN": 0.0, "PBEsol": -0.06, "RPBE": 0.0}, {"member": "Ru", "note": "The host's moves on the faces count from a stored cell, which moves by up to 0.5 Å with no guest.", "r²SCAN": 0.1, "PBEsol": 0.05, "RPBE": 0.01}, {"member": "Pd", "note": "The host's moves on the faces count from a stored cell, which moves by up to 0.5 Å with no guest.", "r²SCAN": -0.85, "PBEsol": -0.97, "RPBE": -0.98}, {"member": "Ag", "note": "The host's moves on the faces count from a stored cell, which moves by up to 0.5 Å with no guest.", "r²SCAN": -1.59, "PBEsol": -1.66, "RPBE": -1.72}, {"member": "In", "note": "The host's moves on the faces count from a stored cell, which moves by up to 0.5 Å with no guest.", "r²SCAN": -1.94, "PBEsol": -2.07, "RPBE": -1.96}, {"member": "Sn", "note": "The host's moves on the faces count from a stored cell, which moves by up to 0.5 Å with no guest.", "r²SCAN": -2.01, "PBEsol": -2.0, "RPBE": -1.9}, {"member": "Sb", "note": "The host's moves on the faces count from a stored cell, which moves by up to 0.5 Å with no guest.", "r²SCAN": -2.88, "PBEsol": -2.77, "RPBE": -2.7}, {"member": "Hf", "note": "The host's moves on the faces count from a stored cell, which moves by up to 0.5 Å with no guest.", "r²SCAN": -0.33, "PBEsol": -0.4, "RPBE": -0.32}, {"member": "Ta", "note": "The host's moves on the faces count from a stored cell, which moves by up to 0.5 Å with no guest.", "r²SCAN": 0.18, "PBEsol": 0.12, "RPBE": 0.17}, {"member": "W", "note": "The host's moves on the faces count from a stored cell, which moves by up to 0.5 Å with no guest.", "r²SCAN": -0.02, "PBEsol": -0.01, "RPBE": -0.02}, {"member": "Re", "note": "The host's moves on the faces count from a stored cell, which moves by up to 0.5 Å with no guest.", "r²SCAN": 0.26, "PBEsol": 0.3, "RPBE": 0.29}, {"member": "Au", "note": "The host's moves on the faces count from a stored cell, which moves by up to 0.5 Å with no guest.", "r²SCAN": -1.29, "PBEsol": -1.42, "RPBE": -1.44}, {"member": "Bi", "note": "The host's moves on the faces count from a stored cell, which moves by up to 0.5 Å with no guest.", "r²SCAN": -3.63, "PBEsol": -3.46, "RPBE": -3.4}]}]}